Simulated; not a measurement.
{"material": "P4/nmm Ba₂OTe(001) on P2₁ HfZrO₄(001) [ferroelectric hafnia (100)]", "family": "junctions of semiconductors and insulators", "design": {"substrate": "HfZrO4 P2_1", "film": "Ba2OTe", "fit": 1}, "method": "One abrupt interface between two stoichiometric slabs in vacuum, at 0 K, with the film strained to the substrate. Indices are on the axes of each space group's standard setting. Each crystal was relaxed beforehand in r²SCAN+rVV10 in VASP. The learned potential PET-MAD ranked its faces and endings, and with D3 chose the arrangement, and but for magnetic metals and some other magnets set the film's thinning and inner displacements and each slab's far face, which DFT holds as they are. r²SCAN+rVV10 in our DFT code (PAW, 480 eV, dipole correction) relaxed up to 6 Å on each side of the interface, and the same atoms of each slab alone, for up to three pairs of endings. The values are those of the pair with the highest work of separation less the cost of its two cuts, which is the potential's less what the bare slabs gain in DFT. Band edges are those of the unstrained bulk crystals in HSE06, plus any spin–orbit shift from r²SCAN in VASP, lined up by the atoms' potentials in each slab's middle, and followed to the interface along any field there.", "check_against_measurements": {"summary": "The valence offsets were compared with published measurements on 103 pairs, whatever face was measured, and the conduction offsets on 40, many of them derived from measured gaps. They were 0.91 and 0.93 eV off (root mean square). Half of the valence offsets were within 0.38 eV, but 19 missed by over 1 eV, and the worst by 3.9 eV. Sorted afterwards, those with a face that is said to be made neutral by a partly filled plane, or with a warning of a field, did no better than predicting no change, and those with a gap of over 6 eV were about 1.2 eV off. The work and the dipole are unchecked. About a fifth of the library was added after this comparison: most of its magnets, ordered alloys and semimetals, every crystal of over 24 atoms, and those with Pr, Nd or a noble gas.", "properties": {"valence offset": {"bar": "missed, with a mean error in a change of 0.92 eV, against a bar of 0.35 and 1.76 for predicting no change", "least_change_taken_as_resolved": "0.95 eV"}, "conduction offset": {"bar": "missed, with a mean error in a change of 0.70 eV, against a bar of 0.35 and 1.42 for predicting no change", "least_change_taken_as_resolved": "0.95 eV"}}}, "warnings": ["Under this face, HfZrO₄'s ordered cell has planes with unlike shares of Hf and Zr, where a random alloy's are alike. So its bare levels and the values belong to this ordering and ending, and needn't be the alloy's.", "HfZrO₄ is a small ordered cell, which stands for a crystal whose mixed atoms are usually disordered. Its gap and band edges may differ from a random one's by a few tenths of an eV.", "Nothing tests how far the two crystals would react in time, or whether this interface could be grown. Other faces, endings or oxygen contents can give very different values."], "caution": "Some of these results are doubtful; see the notes after them.", "substrate": {"formula": "HfZrO4", "space_group": "P2_1", "lattice_lengths_A": [5.039, 5.06, 5.247], "face": "(001)", "cells_in_the_ending": 1, "outer_planes_before_relaxing": "O, O at 0.5 Å, Hf at 1.0 Å, Hf at 1.4 Å (the cut goes through a plane of O₂, and leaves it partly filled, with O)", "on_the_relaxed_bare_face": "each element's outermost atom lies at a depth of 0.0 Å for O, 0.9 Å for Hf and 3.5 Å for Zr", "hse06_gap_eV": 5.72, "r2scan_rvv10_gap_without_spin_orbit_coupling_eV": 4.6, "spin_orbit_coupling_included": true, "bare_ionisation_energy_eV": 8.74, "bare_electron_affinity_eV": 3.02}, "film": {"formula": "Ba2OTe", "space_group": "P4/nmm", "lattice_lengths_A": [5.042, 5.042, 9.982], "face": "(001)", "cells_in_the_ending": 1, "outer_planes_before_relaxing": "Ba, Te at 0.4 Å, O at 2.4 Å", "on_the_relaxed_bare_face": "each element's outermost atom lies at a depth of 0.0 Å for Ba, 0.3 Å for Te and 2.4 Å for O", "note": "The lattice lengths are the unstrained crystal's, and the bare levels the strained film's.", "hse06_gap_eV": 2.42, "r2scan_rvv10_gap_without_spin_orbit_coupling_eV": 2.1, "spin_orbit_coupling_included": true, "bare_ionisation_energy_eV": 4.41, "bare_electron_affinity_eV": 2.0}, "fit": "1 cell of Ba₂OTe(001) on 1 of HfZrO₄(001), with [010] along [100], in 25.5 Å² and 64 atoms; the film is strained by +0.4% and −0.1% in the plane and +0.2% along its normal", "values": {"valence_offset_eV": 2.79, "conduction_offset_eV": -0.52, "work_of_separation_J_per_m2": 0.78, "shortest_distance_across_A": 2.82, "interface_dipole_eV": -1.54, "alignment": "straddling (type I), with the lower conduction edge in Ba₂OTe and the higher valence edge in Ba₂OTe"}, "standard_errors": {}, "definitions": {"valence_offset_eV": "The film's valence edge less the substrate's.", "conduction_offset_eV": "The film's conduction edge less the substrate's.", "work_of_separation_J_per_m2": "The energy to part the interface into two relaxed slabs, with the film still strained.", "shortest_distance_across_A": "The shortest distance between an atom of the substrate and one of the film.", "interface_dipole_eV": "How far joining raises the film's levels against the substrate's, from where a common vacuum level puts them."}, "search": ["the learned potential PET-MAD, with D3's dispersion, relaxed 32 placings of 2 pairs of endings, and has a work of separation of 0.88 J/m² for this one", "HfZrO₄ ends, before relaxing and in one cell of its face, in O, O at 0.5 Å, Hf at 1.0 Å, Hf at 1.4 Å (the cut goes through a plane of O₂, and leaves it partly filled, with O)", "Ba₂OTe ends, before relaxing and in one cell of its face, in Ba, Te at 0.4 Å, O at 2.4 Å", "HfZrO₄'s indices are on its ordered cell's axes, and its (001) is the (100) face of its parent ferroelectric hafnia"], "other_endings": ["in the same DFT with HfZrO₄ ending in O, O at 0.5 Å, Zr at 1.1 Å, Zr at 1.4 Å (the cut goes through a plane of O₂, and leaves it partly filled, with O), which ranks 0.08 J/m² behind: valence offset +2.77 eV, conduction offset −0.54 eV, dipole −1.40 eV and work of separation 0.69 J/m², with a bare ionisation energy of 8.58 eV for HfZrO₄ and Ba–O nearest across (its joined cell's furthest atom, of O, moved 0.66 Å)"], "bonding": "shortest distance across 2.82 Å (Ba–O, the film's atom first); contacts within 1.17 times their covalent radii and 0.7 Å of both atoms' shortest: Ba–O 7.8 per nm² at 2.82–2.87 Å, Te–Hf 3.9 per nm² at 3.17 Å", "structure": {"cell_A": [[5.039, 0.0, 0.0], [0.0, 5.06, 0.0], [0.0, 0.0, 53.76]], "symbols": "O O Zr Zr O O O O Hf Hf O O O O Zr Zr O O O O Hf Hf O O O O Zr Zr O O O O Hf Hf O O O O Zr Zr O O O O Hf Hf O O Ba Te O Ba Ba O Te Ba Ba Te O Ba Ba O Te Ba", "substrate_atoms": 48, "positions_from_the_learned_potential_A": [[5.01, 1.25, 7.16], [2.55, 3.94, 7.34], [3.82, 2.53, 8.12], [1.22, 0.05, 8.27], [2.29, 1.61, 8.97], [4.96, 3.79, 9.24], [4.92, 1.27, 9.77], [2.31, 4.19, 10.09], [1.2, 2.53, 10.7], [3.86, 0.02, 11.02], [2.83, 1.75, 11.59], [0.19, 3.79, 12.0], [0.18, 1.27, 12.32], [2.89, 4.36, 12.81], [3.86, 2.51, 13.34], [1.18, 5.04, 13.67], [2.14, 1.83, 14.2], [4.84, 3.78, 14.74], [4.83, 1.25, 14.91], [2.17, 4.34, 15.43], [1.16, 2.52, 15.96], [3.87, 5.05, 16.29], [2.86, 1.8, 16.81], [0.2, 3.78, 17.34], [0.19, 1.25, 17.51], [2.9, 4.36, 18.05], [3.86, 2.51, 18.58], [1.18, 5.04, 18.91], [2.14, 1.83, 19.44], [4.84, 3.78, 19.99], [4.83, 1.25, 20.16], [2.17, 4.34, 20.68], [1.16, 2.52, 21.2], [3.87, 5.05, 21.54], [2.86, 1.8, 22.06], [0.17, 3.79, 22.53], [0.17, 1.23, 22.92], [2.85, 4.29, 23.32], [3.81, 2.55, 23.83], [1.18, 4.99, 24.21], [2.32, 1.59, 24.81], [0.14, 3.46, 25.03], [5.03, 0.9, 25.93], [2.53, 4.06, 26.07], [1.31, 2.46, 26.49], [3.85, 4.97, 27.21], [2.51, 1.4, 27.7], [0.11, 3.48, 27.75], [3.89, 5.04, 46.6], [1.37, 2.51, 46.28], [3.89, 5.04, 44.22], [1.36, 5.03, 43.31], [3.88, 2.5, 43.32], [1.36, 2.5, 42.44], [3.88, 5.03, 40.35], [1.36, 2.5, 40.0], [3.88, 5.03, 36.67], [1.36, 2.5, 36.32], [3.88, 5.03, 34.23], [1.36, 5.04, 33.33], [3.88, 2.5, 33.34], [1.37, 2.5, 32.52], [3.89, 5.04, 30.41], [1.38, 2.51, 30.04]], "relaxed_positions_A": [[5.01, 1.25, 7.16], [2.55, 3.94, 7.34], [3.82, 2.53, 8.12], [1.22, 0.05, 8.27], [2.29, 1.61, 8.97], [4.96, 3.79, 9.24], [4.92, 1.27, 9.77], [2.31, 4.19, 10.09], [1.2, 2.53, 10.7], [3.86, 0.02, 11.02], [2.83, 1.75, 11.59], [0.19, 3.79, 12.0], [0.18, 1.27, 12.32], [2.89, 4.36, 12.81], [3.86, 2.51, 13.34], [1.18, 5.04, 13.67], [2.14, 1.83, 14.2], [4.84, 3.78, 14.74], [4.83, 1.25, 14.91], [2.17, 4.34, 15.43], [1.16, 2.52, 15.96], [3.87, 5.05, 16.29], [2.86, 1.8, 16.81], [0.2, 3.78, 17.34], [0.19, 1.25, 17.51], [2.9, 4.36, 18.05], [3.86, 2.51, 18.58], [1.18, 5.04, 18.91], [2.14, 1.83, 19.44], [4.84, 3.78, 19.99], [4.83, 1.25, 20.16], [2.17, 4.34, 20.68], [1.16, 2.52, 21.2], [3.87, 5.05, 21.54], [2.86, 1.8, 22.06], [0.18, 3.79, 22.5], [0.17, 1.23, 22.9], [2.86, 4.3, 23.3], [3.83, 2.55, 23.84], [1.21, 5.01, 24.22], [2.31, 1.63, 24.79], [0.14, 3.5, 25.02], [5.02, 0.94, 25.92], [2.53, 4.1, 26.06], [1.3, 2.49, 26.5], [3.84, 5.01, 27.22], [2.51, 1.44, 27.67], [0.11, 3.5, 27.73], [3.88, 5.05, 46.63], [1.36, 2.52, 46.31], [3.88, 5.05, 44.25], [1.34, 5.05, 43.34], [3.86, 2.52, 43.36], [1.35, 2.52, 42.47], [3.87, 5.05, 40.38], [1.35, 2.52, 40.03], [3.87, 5.05, 36.71], [1.35, 2.52, 36.36], [3.87, 5.05, 34.26], [1.35, 5.05, 33.38], [3.87, 2.52, 33.39], [1.35, 2.52, 32.53], [3.87, 5.06, 30.39], [1.35, 2.52, 30.06]], "largest_force_eV_per_A": 0.054}, "notes_on_the_results": {"warnings": ["HfZrO₄'s bare levels, and so the dipole, are those of its partly filled plane, and may be far from a real surface's. So may the line-up, where the crystals hardly bond."]}, "run_times": ["structure search with the learned potential PET-MAD and D3 (64 atoms): 111 s on 16 vCPUs (AMD EPYC).", "r²SCAN+rVV10 potentials and edges of a bulk crystal in our DFT code, 2 runs (8 to 12 atoms): 6 to 9 s each on 16 vCPUs (AMD EPYC).", "HSE06 band edges of a bulk crystal in our DFT code, 2 runs (8 to 12 atoms): 8 to 15 s each on 16 vCPUs (AMD EPYC, Intel Xeon).", "r²SCAN+rVV10 relaxation of a slab in our DFT code, 5 runs (16 to 64 atoms): 25 to 511 s each on 16 vCPUs (Intel Xeon).", "r²SCAN+rVV10 single point of a slab in our DFT code, 5 runs (16 to 64 atoms): 14 to 102 s each on 16 vCPUs (Intel Xeon)."]}